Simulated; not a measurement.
{"series": "Local modes of C_O–Ti_Hf in monoclinic HfO₂, by charge", "what_changes": "the charge", "about": "These values are gathered from the members' own records, and the series may have further members that aren't given here. A pair of members is compared in the methods that have both. The methods disagree on it if two put it in opposite orders, each by more than any stated margin, and it's otherwise too close to tell if one is within that margin. Signs are counted likewise. A percentage is null where the mean size is within the margin. Agreement between methods doesn't show that they're right.", "quantities": [{"quantity": "the harmonic wavenumber of the highest local vibrational mode of the defect's light atoms and their neighbours, in cm⁻¹", "methods_and_checks": ["Plane-wave PAW DFT in VASP, by finite displacements, in cells of 64 to 224 sites. Each method relaxes the defect itself, on one fixed lattice. A mode counts as local only outside the host's phonon bands, so a defect with none may still vibrate faster than one whose mode lies in a gap between them. Another method's value is for the mode that is highest in r²SCAN, though it may not be that method's own highest. It's r²SCAN's value times their ratio, which may be from a smaller cell or fewer k-points. A small v is a vacancy. For modes of heavier atoms, r²SCAN passed a check against 45 measured lines in semiconductors, with none in an oxide. It found no mode for one. Its harmonic values of the rest were 2.0% off on average and 9% at worst, and its changes between defects in one host were 8% off, with the right sign in 269 of the 270 that were over 3%. HSE06 was about 2% off, and PBEsol and RPBE 3 to 4% too low."], "members": [{"member": "+2", "note": "In r²SCAN it lies 10% above the host's phonon bands. The light atom with the largest share is C (70%), which is nearest to O at 1.47 Å and O at 1.49 Å.", "r²SCAN": 900.0, "HSE06": 957.0, "PBEsol": 898.0, "RPBE": 894.0}, {"member": "+4", "note": "In r²SCAN it lies 64% above the host's phonon bands. The light atom with the largest share is C (62%), which is nearest to O at 1.29 Å and O at 1.34 Å.", "r²SCAN": 1346.0, "HSE06": 1407.0, "PBEsol": 1325.0, "RPBE": 1319.0}], "agreement": {"margin": 10.0, "all methods": {"on_each_member's_sign": {"agree": 2, "disagree": 0}, "on_each_pair's_order": {"agree": 1, "disagree": 0}}, "HSE06 against r²SCAN": {"on_each_member's_sign": {"agree": 2, "disagree": 0}, "on_each_pair's_order": {"agree": 1, "disagree": 0}, "mean_difference": 59.0, "mean_absolute_difference_as_percent_of_the_mean_size": 5.3, "mean_absolute_difference_in_changes_between_members_as_percent_of_their_mean_size": 0.9}, "PBEsol against r²SCAN": {"on_each_member's_sign": {"agree": 2, "disagree": 0}, "on_each_pair's_order": {"agree": 1, "disagree": 0}, "mean_difference": -11.5, "mean_absolute_difference_as_percent_of_the_mean_size": 1.0, "mean_absolute_difference_in_changes_between_members_as_percent_of_their_mean_size": 4.3}, "RPBE against r²SCAN": {"on_each_member's_sign": {"agree": 2, "disagree": 0}, "on_each_pair's_order": {"agree": 1, "disagree": 0}, "mean_difference": -16.5, "mean_absolute_difference_as_percent_of_the_mean_size": 1.5, "mean_absolute_difference_in_changes_between_members_as_percent_of_their_mean_size": 4.7}}}]}